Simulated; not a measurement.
{"material": "P6₃mc AlN(11-20) on Fm-3m SrO(100)", "family": "junctions of semiconductors and insulators", "design": {"substrate": "SrO", "film": "AlN", "fit": 1}, "method": "One abrupt interface between two stoichiometric slabs in vacuum, at 0 K, with the film strained to the substrate. The bulk runs that line the slabs up are on that build too, but HSE06's edges are from an earlier one, and keep the places that they have there against the middle of r²SCAN+rVV10's gap. Indices are on the axes of each space group's standard setting. Each crystal was relaxed beforehand in r²SCAN+rVV10 in VASP. The learned potential PET-MAD ranked its faces and endings, and with D3 chose the arrangement, and but for magnetic metals and some other magnets set the film's thinning and inner displacements and each slab's far face, which DFT holds as they are. On earlier builds of our DFT code (PAW, 480 eV, dipole correction), r²SCAN+rVV10 first relaxed up to 6 Å on each side of the interface, and the same atoms of each slab alone, for up to three pairs of endings. The values are those of the pair with the highest work of separation less the cost of its two cuts, which is the potential's less what the bare slabs gain in DFT. Band edges are those of the unstrained bulk crystals in HSE06, plus any spin–orbit shift, lined up by the atoms' potentials in each slab's middle, and followed to the interface along any field there. The spin–orbit shifts of SrO are from r²SCAN in VASP.", "check_against_measurements": {"summary": "The valence offsets were compared with published measurements on 103 pairs, whatever face was measured, and the conduction offsets on 40, many of them derived from measured gaps. They were 0.91 and 0.93 eV off (root mean square). Half of the valence offsets were within 0.38 eV, but 19 missed by over 1 eV, and the worst by 3.9 eV. Sorted afterwards, those with a face that is said to be made neutral by a partly filled plane, or with a warning of a field, did no better than predicting no change, and those with a gap of over 6 eV were about 1.2 eV off. The work and the dipole are unchecked. About a fifth of the library was added after this comparison: most of its magnets, ordered alloys and semimetals, every crystal of over 24 atoms, and those with Pr, Nd or a noble gas.", "properties": {"valence offset": {"bar": "missed, with a mean error in a change of 0.92 eV, against a bar of 0.35 and 1.76 for predicting no change", "least_change_taken_as_resolved": "0.95 eV"}, "conduction offset": {"bar": "missed, with a mean error in a change of 0.70 eV, against a bar of 0.35 and 1.42 for predicting no change", "least_change_taken_as_resolved": "0.95 eV"}}}, "known_limit": "Our DFT code often warns that a k-mesh, which is shifted off Γ, lacks the crystal's symmetry. For 107 bulk crystals with that warning, the HSE06 gaps were within 0.1 eV of VASP's. Its effect on the slabs is untested.", "warnings": ["Nothing tests how far the two crystals would react in time, or whether this interface could be grown. Other faces, endings or oxygen contents can give very different values."], "caution": "Some of these results are doubtful; see the notes after them.", "substrate": {"formula": "SrO", "space_group": "Fm-3m", "lattice_lengths_A": [5.149, 5.149, 5.149], "face": "(100)", "cells_in_the_ending": 1, "outer_planes_before_relaxing": "SrO, SrO at 2.6 Å", "on_the_relaxed_bare_face": "each element's outermost atom lies at a depth of 0.0 Å for Sr and 0.1 Å for O", "hse06_gap_eV": 4.77, "r2scan_rvv10_gap_without_spin_orbit_coupling_eV": 3.75, "spin_orbit_coupling_included": true, "bare_ionisation_energy_eV": 4.79, "bare_electron_affinity_eV": 0.01}, "film": {"formula": "AlN", "space_group": "P6_3mc", "lattice_lengths_A": [3.102, 3.102, 4.972], "face": "(11-20)", "cells_in_the_ending": 1, "outer_planes_before_relaxing": "Al₂N₂, Al₂N₂ at 1.6 Å", "on_the_relaxed_bare_face": "each element's outermost atom lies at a depth of 0.0 Å for N and 0.2 Å for Al", "note": "The lattice lengths are the unstrained crystal's, and the bare levels the strained film's.", "hse06_gap_eV": 5.64, "r2scan_rvv10_gap_without_spin_orbit_coupling_eV": 4.91, "spin_orbit_coupling_included": false, "bare_ionisation_energy_eV": 6.81, "bare_electron_affinity_eV": 1.16}, "fit": "1 cell of AlN(11-20) on 2 of SrO(100), with [1-100] along [001], in 26.5 Å² and 76 atoms; the film is strained by +3.6% and −4.2% in the plane and +0.7% along its normal", "values": {"valence_offset_eV": 2.24, "conduction_offset_eV": 3.11, "work_of_separation_J_per_m2": 2.32, "shortest_distance_across_A": 1.99, "interface_dipole_eV": 4.26, "alignment": "staggered (type II), with the lower conduction edge in SrO and the higher valence edge in AlN"}, "standard_errors": {}, "definitions": {"valence_offset_eV": "The film's valence edge less the substrate's.", "conduction_offset_eV": "The film's conduction edge less the substrate's.", "work_of_separation_J_per_m2": "The energy to part the interface into two relaxed slabs, with the film still strained.", "shortest_distance_across_A": "The shortest distance between an atom of the substrate and one of the film.", "interface_dipole_eV": "How far joining raises the film's levels against the substrate's, from where a common vacuum level puts them."}, "search": ["the learned potential PET-MAD, with D3's dispersion, relaxed 32 placings, and has a work of separation of 2.48 J/m² for this one", "SrO ends, before relaxing and in one cell of its face, in SrO, SrO at 2.6 Å", "AlN ends, before relaxing and in one cell of its face, in Al₂N₂, Al₂N₂ at 1.6 Å"], "other_endings": [], "bonding": "shortest distance across 1.99 Å (Al–O, the film's atom first); contacts within 1.17 times their covalent radii and 0.7 Å of both atoms' shortest: Al–O 7.5 per nm² at 1.99 Å, N–Sr 7.5 per nm² at 2.33 Å", "structure": {"cell_A": [[3.641, 3.641, 0.0], [-3.641, 3.641, 0.0], [0.0, 0.0, 48.0]], "symbols": "Sr O Sr O Sr O Sr O Sr O Sr O Sr O Sr O Sr O Sr O Sr O Sr O Sr O Sr O Al Al N N Al Al N N Al Al N N Al Al N N Al Al N N Al Al N N Al Al N N Al Al N N Al Al N N Al Al N N Al Al N N Al Al N N", "substrate_atoms": 28, "positions_from_the_learned_potential_A": [[3.64, 3.64, 6.69], [-1.82, 5.46, 6.76], [1.82, 1.82, 9.24], [3.64, 3.64, 9.24], [0.0, 0.0, 11.82], [1.82, 1.82, 11.82], [1.82, 1.82, 14.4], [0.0, 0.0, 14.4], [0.0, 0.0, 16.97], [-1.82, 5.46, 16.97], [1.83, 1.83, 19.52], [0.01, 7.27, 19.52], [0.01, 0.11, 22.09], [-1.82, 5.46, 22.3], [-0.0, 3.64, 6.69], [1.82, 5.46, 6.76], [-1.82, 1.82, 9.24], [-0.0, 3.64, 9.24], [0.0, 3.64, 11.82], [1.82, 5.46, 11.82], [1.82, 5.46, 14.4], [0.0, 3.64, 14.4], [0.0, 3.64, 16.97], [-1.82, 1.82, 16.97], [1.81, 5.45, 19.52], [0.01, 3.63, 19.52], [-0.11, 3.63, 22.09], [1.82, 5.46, 22.3], [-0.62, 3.45, 41.14], [0.2, 0.62, 41.14], [-1.75, 4.81, 41.31], [-1.17, 1.75, 41.31], [1.39, 5.28, 39.81], [2.0, 2.25, 39.81], [0.05, 6.66, 39.77], [0.62, 3.59, 39.77], [-0.44, 3.48, 38.19], [0.16, 0.44, 38.19], [-1.78, 4.86, 38.21], [-1.22, 1.78, 38.21], [1.38, 5.3, 36.65], [1.98, 2.26, 36.65], [0.04, 6.67, 36.65], [0.61, 3.6, 36.65], [-0.43, 3.48, 35.09], [0.16, 0.43, 35.09], [-1.78, 4.85, 35.09], [-1.21, 1.78, 35.09], [1.39, 5.3, 33.53], [1.98, 2.25, 33.53], [0.04, 6.67, 33.53], [0.61, 3.6, 33.53], [-0.43, 3.48, 31.97], [0.16, 0.43, 31.97], [-1.78, 4.85, 31.97], [-1.21, 1.78, 31.97], [1.39, 5.3, 30.41], [1.98, 2.25, 30.41], [0.04, 6.67, 30.41], [0.61, 3.6, 30.41], [-0.44, 3.48, 28.85], [0.16, 0.44, 28.85], [-1.78, 4.85, 28.85], [-1.21, 1.78, 28.85], [1.39, 5.3, 27.28], [1.98, 2.25, 27.28], [0.04, 6.66, 27.32], [0.62, 3.6, 27.31], [-0.42, 3.49, 25.74], [0.15, 0.42, 25.74], [-1.79, 4.82, 25.71], [-1.18, 1.79, 25.71], [1.35, 5.31, 24.2], [1.97, 2.29, 24.2], [0.04, 6.6, 24.29], [0.68, 3.6, 24.29]], "relaxed_positions_A": [[3.64, 3.64, 6.69], [-1.82, 5.46, 6.76], [1.82, 1.82, 9.24], [3.64, 3.64, 9.24], [0.0, 0.0, 11.82], [1.82, 1.82, 11.82], [1.82, 1.82, 14.4], [0.0, 0.0, 14.4], [0.0, 0.0, 16.97], [-1.82, 5.46, 16.97], [1.82, 1.84, 19.54], [0.01, 7.27, 19.49], [0.0, 0.12, 22.09], [-1.82, 5.46, 22.27], [-0.0, 3.64, 6.69], [1.82, 5.46, 6.76], [-1.82, 1.82, 9.24], [-0.0, 3.64, 9.24], [0.0, 3.64, 11.82], [1.82, 5.46, 11.82], [1.82, 5.46, 14.4], [0.0, 3.64, 14.4], [0.0, 3.64, 16.97], [-1.82, 1.82, 16.97], [1.8, 5.46, 19.54], [0.01, 3.63, 19.49], [-0.12, 3.64, 22.09], [1.82, 5.46, 22.27], [-0.61, 3.44, 41.17], [0.2, 0.61, 41.17], [-1.74, 4.81, 41.33], [-1.16, 1.75, 41.33], [1.39, 5.28, 39.83], [2.01, 2.25, 39.83], [0.05, 6.66, 39.8], [0.63, 3.59, 39.8], [-0.43, 3.47, 38.22], [0.17, 0.43, 38.22], [-1.77, 4.85, 38.24], [-1.21, 1.77, 38.24], [1.39, 5.29, 36.67], [1.99, 2.25, 36.67], [0.05, 6.66, 36.68], [0.62, 3.59, 36.67], [-0.43, 3.47, 35.12], [0.17, 0.43, 35.12], [-1.78, 4.84, 35.12], [-1.2, 1.78, 35.12], [1.39, 5.29, 33.56], [1.99, 2.25, 33.56], [0.04, 6.66, 33.56], [0.62, 3.6, 33.56], [-0.43, 3.47, 31.99], [0.17, 0.43, 31.99], [-1.78, 4.84, 31.99], [-1.2, 1.78, 31.99], [1.39, 5.29, 30.43], [1.99, 2.25, 30.43], [0.04, 6.66, 30.43], [0.62, 3.6, 30.43], [-0.43, 3.48, 28.87], [0.17, 0.43, 28.87], [-1.78, 4.84, 28.86], [-1.2, 1.78, 28.86], [1.4, 5.3, 27.3], [1.98, 2.24, 27.3], [0.04, 6.66, 27.32], [0.62, 3.6, 27.32], [-0.41, 3.48, 25.75], [0.16, 0.41, 25.75], [-1.79, 4.82, 25.71], [-1.18, 1.78, 25.71], [1.35, 5.31, 24.2], [1.97, 2.29, 24.2], [0.04, 6.6, 24.28], [0.68, 3.6, 24.28]], "largest_force_eV_per_A": 0.011}, "notes_on_the_results": {"warnings": [""]}, "run_times": ["structure search with the learned potential PET-MAD and D3 (76 atoms): 186 s on 16 vCPUs (AMD EPYC).", "r²SCAN+rVV10 potentials and edges of a bulk crystal in our DFT code, 2 runs (2 to 4 atoms): 4 to 6 s each on 16 vCPUs (AMD EPYC, Intel Xeon).", "HSE06 band edges of a bulk crystal in our DFT code, 2 runs (2 to 4 atoms): 6 to 8 s each on 16 vCPUs (Intel Xeon).", "r²SCAN+rVV10 relaxation of a slab in our DFT code, 3 runs (76 atoms): 509 to 692 s each on 16 vCPUs (AMD EPYC).", "r²SCAN+rVV10 single point of a slab in our DFT code, 3 runs (28 to 76 atoms): 11 to 32 s each on 16 vCPUs (AMD EPYC).", "r²SCAN+rVV10 relaxation of a slab in our DFT code, 2 runs (28 to 48 atoms): 22 to 24 s each on 16 vCPUs (AMD EPYC).", "r²SCAN+rVV10 single point of a slab in our DFT code, 4 runs (28 to 76 atoms): 42 to 171 s each on 8 vCPUs (AMD EPYC, Intel Xeon).", "potentials and band edges of a bulk crystal in our DFT code, in r²SCAN+rVV10, 2 runs (2 to 4 atoms): 6 to 7 s each on 16 vCPUs (Intel Xeon).", "r²SCAN+rVV10 relaxation of a slab in our DFT code (76 atoms): 123 s on 16 vCPUs (AMD EPYC).", "HSE06 band edges of SrO, at listed points and over the zone, in our DFT code (2 atoms): 7 s on 16 vCPUs (Intel Xeon).", "HSE06 band edges of AlN, at listed points and over the zone, in our DFT code (4 atoms): 10 s on 16 vCPUs (AMD EPYC)."]}